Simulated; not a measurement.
{"formula": "Ga2GeO4", "space_group": "Ama2", "property": "lattice thermal conductivity", "of": {"temperature_K": 300}, "method": {"name": "the phonons' Boltzmann equation with three-phonon, four-phonon and isotope scattering, and wave-like tunnelling between branches, on forces from r²SCAN", "program": "The DFT code, phono3py 4.13 and FourPhonon 1.3, with our own scripts for the force constants", "known_error": "In our test of r²SCAN near 300 K on 44 crystals that are bonded in three dimensions, it lay typically 13% above single crystals' measured values and 50% above polycrystals', and one in ten was off by a factor of 2."}, "notes": ["The crystal is taken as perfectly ordered, and any mixing of its elements on one kind of site, as in a solid solution, would usually lower the conductivity, and greatly if their masses differ widely.", "The conductivity is a mean over directions, for the perfect lattice as it is at 0 K, whether or not that survives to this temperature.", "The force constants were fitted to the forces in 100 randomly displaced supercells, with Born charges found by perturbation theory with r²SCAN.", "The strongest bonds set the cubic forces' share, which says little of a loosely held atom.", "The carriers' medians are weighted by the heat that each mode carries, and that of the free path needn't be the product of the other two. These medians follow whichever modes still carry the heat, so more scattering can raise them.", "Branches are counted from the lowest at each wavevector.", "The phonons' mesh has 630 wavevectors, and a listed mode's share of the heat is that of all its equivalent wavevectors together. The modes nearest Γ also stand for the longer waves that the mesh misses, so their shares, and those of the lowest frequencies, depend on the mesh. The four-phonon rates are sampled at random, so the lifetime and share of a mode that is scattered mostly that way can be far off.", "Tunnelling between branches is in the conductivity, and is left out of the shares of the heat and of the medians.", "The grains' walls are taken to scatter every phonon. The values by axis within one grain have the bulk crystal's tunnelling.", "An element's sites are numbered in the order in which the structure lists them.", "Wavevectors q are in the reciprocal axes of the conventional cell.", "The remaining notes are on the crystal's structure and ground state.", "The gap in r²SCAN is typically 20 to 30% too narrow, by our tests."], "structure": {"cell": {"a": 8.284, "b": 9.78, "c": 5.077}, "sites": [["Ga", "8c", 0.0505, 0.1667, 0], ["Ge", "4b", 0.25, 0.0807, 0.4879], ["O", "4a", 0, 0, 0.1148], ["O", "4b", 0.25, 0.1902, 0.1768], ["O", "8c", 0.0786, 0.1971, 0.6438]], "relaxed_in": "r²SCAN", "starting_structure": "a guess, made by putting other elements into another crystal's structure, and relaxing or resizing it with learned potentials"}, "values": {"conductivity_W_per_m_K": 4.6, "conductivity_by_axis_W_per_m_K": {"a": 3.5, "b": 3.8, "c": 6.4}, "isotopically_pure_conductivity_W_per_m_K": 4.6, "conductivity_in_100_nm_grains_W_per_m_K": 3.0, "conductivity_by_axis_within_one_100_nm_grain_W_per_m_K": {"a": 2.4, "b": 2.5, "c": 4.1}, "frequency_below_which_heat_is_carried_in_100_nm_grains_cm-1": {"50%": 56, "90%": 165}, "percent_of_heat_by_the_lowest_three_branches_in_100_nm_grains": 64, "lattice_thermal_diffusivity_mm2_per_s": 2.1, "isochoric_heat_capacity_MJ_per_m3_K": 2.15, "heat_carriers": {"median_free_path_nm": 45, "median_speed_km_per_s": 2.5, "median_lifetime_ps": 16, "percent_of_heat_capacity_that_carries_half_the_heat": 0.79}, "frequency_below_which_heat_is_carried_cm-1": {"50%": 49, "90%": 118}, "percent_of_heat_by_frequency_cm-1": {"0 to 40": 36, "40 to 60": 33, "60 to 80": 13, "80 to 100": 6, "100 to 120": 3, "120 to 140": 2, "140 to 160": 1, "160 to 180": 2, "over 180": 5}, "percent_of_heat_by_branch": {"1": 24, "2": 31, "3": 14, "4": 17, "5": 2, "6": 2, "7 to 42": 10}, "modes_that_carry_the_most_heat": [{"branch": 4, "at": "q = (1/7, 0, 1/9)", "equivalent_wavevectors": 4, "frequency_cm-1": 52, "speed_km_per_s": 5.2, "lifetime_ps": 28, "percent_of_heat": 3.6}, {"branch": 4, "at": "q = (0, 0, 1/9)", "equivalent_wavevectors": 2, "frequency_cm-1": 44, "speed_km_per_s": 5.8, "lifetime_ps": 34, "percent_of_heat": 3.5}, {"branch": 2, "at": "q = (0, 0, 1/9)", "equivalent_wavevectors": 2, "frequency_cm-1": 22, "speed_km_per_s": 3.0, "lifetime_ps": 110, "percent_of_heat": 3.1}, {"branch": 4, "at": "q = (1/7, 1/5, 1/9)", "equivalent_wavevectors": 8, "frequency_cm-1": 54, "speed_km_per_s": 4.5, "lifetime_ps": 16, "percent_of_heat": 2.8}, {"branch": 2, "at": "q = (0, 1/5, 1/9)", "equivalent_wavevectors": 4, "frequency_cm-1": 26, "speed_km_per_s": 2.7, "lifetime_ps": 72, "percent_of_heat": 2.6}, {"branch": 2, "at": "q = (1/7, 1/5, 1/9)", "equivalent_wavevectors": 8, "frequency_cm-1": 29, "speed_km_per_s": 2.7, "lifetime_ps": 36, "percent_of_heat": 2.3}, {"branch": 3, "at": "q = (0, 1/5, 0)", "equivalent_wavevectors": 2, "frequency_cm-1": 26, "speed_km_per_s": 3.7, "lifetime_ps": 56, "percent_of_heat": 2.3}, {"branch": 2, "at": "q = (1/7, 1/5, 0)", "equivalent_wavevectors": 4, "frequency_cm-1": 22, "speed_km_per_s": 2.7, "lifetime_ps": 61, "percent_of_heat": 2.0}], "heat_capacity_weighted_anharmonic_linewidth_percent_of_frequency": 2.7, "cubic_forces_at_classical_thermal_displacements_percent_of_harmonic": 17, "four_phonon_percent_of_heat_carrying_phonons_scattering": 29, "tunnelling_percent_of_conductivity": 6}, "ground_state": {"method": "r²SCAN", "program": "dft", "energy_above_hull_meV_per_atom": 124, "magnetic_order": "none"}, "notes_on_the_results": {"notes": ["The conductivity would be 43% higher without four-phonon scattering, and 1% lower in the relaxation-time approximation.", "Our own correction for the longest sound waves, which phono3py's mesh samples poorly, gives 14% of the conductivity.", "Tunnelling isn't calculated again for the mean values without four-phonon scattering, with one isotope of each element and in grains, but is held at 0.29 W/(m K).", "By the fitted force constants, the lowest optical mode at Γ is 37 cm⁻¹, moving the atoms mostly along b, with 57% of its kinetic energy on Ga and 37% on O (21% on O3 and 15% on O1); and the lowest mode of the waves that double the cell, at q = (1/2, 0, 0), is 32 cm⁻¹, moving the atoms mostly along b, with 48% of its kinetic energy on Ga, 27% on O (14% on O3 and 11% on O1) and 25% on Ge. Under 40 cm⁻¹ the fit can be off by tens of cm⁻¹, and can hide a weak instability.", "A separate calculation of its harmonic spectrum, by frozen waves, found no imaginary mode at its own wavevectors."]}, "run_times": {"this_property": ["Drawing of randomly displaced supercells: 3 s on 4 vCPUs (AMD EPYC).", "r²SCAN single point, 82 runs: from 7 s (56 atoms, 6 k-points) to 16 s (70 atoms, 2×2×2 k-mesh) on 16 vCPUs (AMD EPYC), summing to 15 min.", "r²SCAN single point, 22 runs: from 14 s (42 atoms, 6 k-points) to 27 s (70 atoms, 3 k-points) on 4 vCPUs (AMD EPYC), summing to 7.5 min.", "r²SCAN DFPT permittivity and Born charges with their ground state (14 atoms, 48 k-points, further k-points of its own for the field's response): 12 s on 16 vCPUs (AMD EPYC).", "phono3py and FourPhonon, phonon Boltzmann transport with three-phonon scattering and randomly sampled four-phonon processes, after a fit of force constants to given forces (14 atoms, 630 three-phonon q-points): 5.4 min on 16 vCPUs (AMD EPYC).", "Together these used 6.1 vCPU-hours."]}}